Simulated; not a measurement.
{"series": "Wet etching by HF with H₃O⁺, with 3 further water molecules: Si(OH)₂ in a ring of NH and SiH₂", "what_changes": "the ring's size", "about": "These values are gathered from the members' own records, and the series may have further members that aren't given here. A pair of members is compared in the methods that have both. The methods disagree on it if two put it in opposite orders, each by more than any stated margin, and it's otherwise too close to tell if one is within that margin. Signs are counted likewise. A percentage is null where the mean size is within the margin. Agreement between methods doesn't show that they're right.", "quantities": [{"quantity": "the free-energy barrier at 25 °C, in kJ/mol, as the largest rise from the separate reactants, their complex or an intermediate", "methods_and_checks": ["Each cluster is a free molecule, whose name gives the bond that breaks after a dash, or as atoms 1 and 2 of its SMILES, and one step's rate isn't a film's etch rate. The functionals' values are def2-TZVPD single points by PySCF 2.15.1, in SMD water unless another continuum is named, on B3LYP-D4's structures, which a learned potential proposed, and with B3LYP-D4's vibrations. Any CCSD(T) is Psi4 1.11's DLPNO, with MP2's correction to the basis limit and ωB97M-V's solvation. The separate reactants are the cluster alone, and the etchant with its waters, each at 1 mol/L but for water, which is pure. Every method's barrier is along the path whose top is the lowest found by ωB97M-V, though it may start from a minimum beside that path, and every method's highest free energy is on that same path, which needn't be the lowest by the other methods. These calculations missed their check against measurements. ωB97M-V's barriers are 13 kJ/mol (17%) off on average for molecules in water, and order 49 of 53 clearly different pairs rightly, but its differences are about as far off as the measured ones are large. Against films' etch rates it's 27 kJ/mol (30%) off for Si, Ge and their compounds, and 44 (54%) too low for metals' oxides. It orders only 24 of 35 clear pairs of films rightly, and wrongly makes nitride faster than silica in dilute HF, and Ge slower than Si in H₂O₂.", "The etchant's parts start together, and the cost of bringing them together from a dilute bath is left out."], "members": [{"member": "Si(OH)₂–NH in the ring Si(OH)₂NH(SiH₂NH)", "note": "Associative. Its zero leaves out the coming together of HF and H₃O⁺ from a dilute bath, whose free energy is +21 kJ/mol by ωB97M-V at 1 mol/L, from three waters round each.", "ωB97M-V": 9.1, "PBE0-D3(BJ)": 12.3, "r²SCAN-D4": 9.3, "LC-ωPBE-D3(BJ)": 15.3, "ωB97M-V in C-PCM": 3.2}, {"member": "Si(OH)₂–NH in the ring Si(OH)₂NH(SiH₂NH)₂", "note": "Associative. Its zero leaves out the coming together of HF and H₃O⁺ from a dilute bath, whose free energy is +21 kJ/mol by ωB97M-V at 1 mol/L, from three waters round each.", "ωB97M-V": 21.1, "PBE0-D3(BJ)": 25.2, "r²SCAN-D4": 22.7, "LC-ωPBE-D3(BJ)": 23.3, "ωB97M-V in C-PCM": 15.6}, {"member": "Si(OH)₂–NH in the ring Si(OH)₂NH(SiH₂NH)₃", "note": "Associative. Its zero leaves out the coming together of HF and H₃O⁺ from a dilute bath, whose free energy is +21 kJ/mol by ωB97M-V at 1 mol/L, from three waters round each.", "ωB97M-V": 27.5, "PBE0-D3(BJ)": 27.3, "r²SCAN-D4": 25.8, "LC-ωPBE-D3(BJ)": 27.7, "ωB97M-V in C-PCM": 24.8}], "agreement": {"margin": 4.0, "all methods": {"on_each_member's_sign": {"agree": 2, "disagree": 0, "too_close_to_tell": 1}, "on_each_pair's_order": {"agree": 2, "disagree": 0, "too_close_to_tell": 1}}, "PBE0-D3(BJ) against ωB97M-V": {"on_each_member's_sign": {"agree": 3, "disagree": 0}, "on_each_pair's_order": {"agree": 2, "disagree": 0, "too_close_to_tell": 1}, "mean_difference": 2.37, "mean_absolute_difference_as_percent_of_the_mean_size": 13.0, "mean_absolute_difference_in_changes_between_members_as_percent_of_their_mean_size": 23.4}, "r²SCAN-D4 against ωB97M-V": {"on_each_member's_sign": {"agree": 3, "disagree": 0}, "on_each_pair's_order": {"agree": 2, "disagree": 0, "too_close_to_tell": 1}, "mean_difference": 0.0333, "mean_absolute_difference_as_percent_of_the_mean_size": 6.1, "mean_absolute_difference_in_changes_between_members_as_percent_of_their_mean_size": 17.9}, "LC-ωPBE-D3(BJ) against ωB97M-V": {"on_each_member's_sign": {"agree": 3, "disagree": 0}, "on_each_pair's_order": {"agree": 3, "disagree": 0}, "mean_difference": 2.87, "mean_absolute_difference_as_percent_of_the_mean_size": 14.9, "mean_absolute_difference_in_changes_between_members_as_percent_of_their_mean_size": 32.6}, "ωB97M-V in C-PCM against ωB97M-V": {"on_each_member's_sign": {"agree": 2, "disagree": 0, "too_close_to_tell": 1}, "on_each_pair's_order": {"agree": 3, "disagree": 0}, "mean_difference": -4.7, "mean_absolute_difference_as_percent_of_the_mean_size": 24.4, "mean_absolute_difference_in_changes_between_members_as_percent_of_their_mean_size": 17.4}}}, {"quantity": "the path's highest free energy above the separate reactants at 25 °C, in kJ/mol", "methods_and_checks": ["Each cluster is a free molecule, whose name gives the bond that breaks after a dash, or as atoms 1 and 2 of its SMILES, and one step's rate isn't a film's etch rate. The functionals' values are def2-TZVPD single points by PySCF 2.15.1, in SMD water unless another continuum is named, on B3LYP-D4's structures, which a learned potential proposed, and with B3LYP-D4's vibrations. Any CCSD(T) is Psi4 1.11's DLPNO, with MP2's correction to the basis limit and ωB97M-V's solvation. The separate reactants are the cluster alone, and the etchant with its waters, each at 1 mol/L but for water, which is pure. Every method's barrier is along the path whose top is the lowest found by ωB97M-V, though it may start from a minimum beside that path, and every method's highest free energy is on that same path, which needn't be the lowest by the other methods. These calculations missed their check against measurements. ωB97M-V's barriers are 13 kJ/mol (17%) off on average for molecules in water, and order 49 of 53 clearly different pairs rightly, but its differences are about as far off as the measured ones are large. Against films' etch rates it's 27 kJ/mol (30%) off for Si, Ge and their compounds, and 44 (54%) too low for metals' oxides. It orders only 24 of 35 clear pairs of films rightly, and wrongly makes nitride faster than silica in dilute HF, and Ge slower than Si in H₂O₂.", "The etchant's parts start together, and the cost of bringing them together from a dilute bath is left out."], "members": [{"member": "Si(OH)₂–NH in the ring Si(OH)₂NH(SiH₂NH)", "ωB97M-V": -11.6, "PBE0-D3(BJ)": -4.5, "r²SCAN-D4": -9.4, "LC-ωPBE-D3(BJ)": -3.3, "ωB97M-V in C-PCM": -18.6}, {"member": "Si(OH)₂–NH in the ring Si(OH)₂NH(SiH₂NH)₂", "ωB97M-V": 21.1, "PBE0-D3(BJ)": 25.2, "r²SCAN-D4": 22.7, "LC-ωPBE-D3(BJ)": 23.3, "ωB97M-V in C-PCM": 13.9}, {"member": "Si(OH)₂–NH in the ring Si(OH)₂NH(SiH₂NH)₃", "ωB97M-V": 27.5, "PBE0-D3(BJ)": 27.3, "r²SCAN-D4": 25.8, "LC-ωPBE-D3(BJ)": 27.7, "ωB97M-V in C-PCM": 24.8}], "agreement": {"margin": 4.0, "all methods": {"on_each_member's_sign": {"agree": 2, "disagree": 0, "too_close_to_tell": 1}, "on_each_pair's_order": {"agree": 2, "disagree": 0, "too_close_to_tell": 1}}, "PBE0-D3(BJ) against ωB97M-V": {"on_each_member's_sign": {"agree": 3, "disagree": 0}, "on_each_pair's_order": {"agree": 2, "disagree": 0, "too_close_to_tell": 1}, "mean_difference": 3.67, "mean_absolute_difference_as_percent_of_the_mean_size": 18.9, "mean_absolute_difference_in_changes_between_members_as_percent_of_their_mean_size": 18.7}, "r²SCAN-D4 against ωB97M-V": {"on_each_member's_sign": {"agree": 3, "disagree": 0}, "on_each_pair's_order": {"agree": 2, "disagree": 0, "too_close_to_tell": 1}, "mean_difference": 0.7, "mean_absolute_difference_as_percent_of_the_mean_size": 9.1, "mean_absolute_difference_in_changes_between_members_as_percent_of_their_mean_size": 10.0}, "LC-ωPBE-D3(BJ) against ωB97M-V": {"on_each_member's_sign": {"agree": 2, "disagree": 0, "too_close_to_tell": 1}, "on_each_pair's_order": {"agree": 3, "disagree": 0}, "mean_difference": 3.57, "mean_absolute_difference_as_percent_of_the_mean_size": 17.8, "mean_absolute_difference_in_changes_between_members_as_percent_of_their_mean_size": 20.7}, "ωB97M-V in C-PCM against ωB97M-V": {"on_each_member's_sign": {"agree": 3, "disagree": 0}, "on_each_pair's_order": {"agree": 3, "disagree": 0}, "mean_difference": -5.63, "mean_absolute_difference_as_percent_of_the_mean_size": 28.1, "mean_absolute_difference_in_changes_between_members_as_percent_of_their_mean_size": 11.5}}}]}